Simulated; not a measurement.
{"subject": "Diffusion of B along the Σ5 (001) twist boundary of Rh (fcc)", "series": ["Solutes and the host's own atoms diffusing along the Σ5 (001) twist boundary of Rh (fcc), in which the moving element changes", "Diffusion of B along grain boundaries of Rh (fcc), in which the boundary changes", "Diffusion of B along the Σ5 (001) twist boundary of metals, in which the host changes"], "method": "Plane-wave PAW r²SCAN, at a cutoff of 450 eV, with no spin–orbit coupling, zero-point energy, tunnelling or entropy. The periodic cell has 150 sites and one defect, 8.5 Å from its images. Its size is fixed, as are the atoms at its second boundary, 13.6 Å away on one side and 15.4 Å on the other side. The perfect crystal's cell has 108 sites, and meshes that are about as dense. A learned potential proposed the defect's forms and the hops between them, some of several atoms at once, within about 4.5 Å of the boundary. An optimiser of ours then relaxed on r²SCAN's forces the forms that might be lowest, and the forms and saddles of the lowest routes, aiming at 0.03 eV/Å, on 5 k-points and with a Gaussian smearing of 0.25 eV. Those runs had no spin. Hops in which atoms pass from site to site in a ring round the cell were left out. Each relaxed hop was traced from end to end, in steps that move no atom by more than about 1 Å, so a short one may have no points but its ends and its top. No frequencies were calculated. Each energy is a single point on 27 k-points, with a search for lower electronic states, extrapolated from a smearing of 0.15 eV. There the program solves a few k-points and interpolates to the rest, and the search's trials take a coarser mesh. The other methods are such single points on r²SCAN's deciding structures, on 27 k-points, scaled to their own volume of Rh: PBEsol (360 eV, lengths × 0.9943) and RPBE (360 eV, lengths × 1.0142). Lengths, charges and moments are r²SCAN's. A route is a chain of hops that carries B on without end, at least partly along the named direction, and its migration barrier is its highest point over that defect's lowest form. Each activation energy counts from the lowest state in its own cell, so where the boundary binds the mover it can have a higher one than the crystal and still carry more. An activation energy adds the cost of forming that defect from the lowest state of B in the same cell, with the host's atoms taken from or given to the perfect crystal. B was made to travel only as an interstitial.", "known_errors": "In random cases without a gap, a second search, twice as hard and on another potential, changed the easiest direction's value by 0.03 eV on average (2% of the mean value), and by over 0.1 eV in 4 of 32, and the other direction's by 0.02 eV on average (1% of the mean value), and by over 0.1 eV in 3 of 32. In tests, mostly of metals' grain boundaries, a new search in a cell of about twice the area changed the easiest direction's value by 0.15 eV on average (8% of the mean value), and by over 0.1 eV in 7 of 12, and the other direction's by 0.13 eV on average (6% of the mean value), and by over 0.1 eV in 3 of 11. One ordered boundary or interface at 0 K isn't a real one, which is more disordered and has many routes.", "lab_check": "This sort missed its lab check, of activation energies in metals. Differences between guests in one metal were off by 0.41 eV, or 148% of their measured size. Differences between metals' self-diffusion were off by 0.50 eV, or 54% of their measured size. Most guests' measurements are of the triple product, which includes segregation, and were compared with the route's top over the guest in the perfect crystal. The median of three of our higher-energy boundaries stood for a polycrystal. Each was taken in its easiest direction, though a real polycrystal needs the harder ones too.", "clean_boundary": {"method": "r²SCAN", "crystal": "fcc", "sigma": 5, "disorientation_deg": 36.87, "energy_J_m2": 1.203, "excess_volume_A": 0.25, "work_of_separation_J_m2": 4.09, "roomiest_hole_radius_A": 2.0, "roomiest_hole_radius_in_the_bulk_A": 1.9, "repeat_in_coincidence_cells": 1, "found_by": "A search of 1,241 trials on interatomic potentials, ranked by the learned PET-MAD, varied the grains' slide, the boundary's number of atoms and its repeat, at the crystal's composition. r²SCAN relaxed the lowest candidates, and this is the lowest of those that ended soundly, or the simplest that ties with it. Another form lies within 3% of its energy."}, "doubts": ["Some of these results are doubtful; see the notes after them."], "in_the_perfect_crystal": [{"defect": "B on a site", "searched": {"PET-MAD": {"starts": 5, "forms": 1}, "r²SCAN": {"forms": 1}}, "forms": [{"form": "A", "B": {"neighbours_A": {"Rh": [2.03, 2.03, 2.03, 2.03]}, "next_atom_beyond_those_A": 2.49, "Voronoi_volume_A3": 12.1, "from_the_nearest_Rh_site_A": 1.3, "Bader_charge_e": 0.33}, "over_the_lowest_form_eV": {"r²SCAN": 0.0}}], "lowest_form_over_the_lowest_state_of_B_here_eV": {"r²SCAN": 1.23, "PBEsol": 1.35, "RPBE": 1.25}}, {"defect": "B as an interstitial", "searched": {"PET-MAD": {"starts": 23, "forms": 2, "paths": 8}, "r²SCAN": {"forms": 2, "paths": 1, "further_tops_looked_at": 4}}, "forms": [{"form": "A", "B": {"neighbours_A": {"Rh": [2.03, 2.03, 2.03, 2.03, 2.03, 2.03]}, "next_atom_beyond_those_A": 3.32, "Voronoi_volume_A3": 8.3, "Bader_charge_e": 0.31}, "over_the_lowest_form_eV": {"r²SCAN": 0.0}}], "lowest_form_over_the_lowest_state_of_B_here_eV": {"r²SCAN": 0.0, "PBEsol": 0.0, "RPBE": 0.0}, "main_hops": [{"hop": 1, "between_forms": ["A", "A"], "atoms_that_move_A": [["B", 2.69]], "B_at_the_top": {"neighbours_A": {"Rh": [1.88, 1.88, 1.88, 1.98]}, "next_atom_beyond_those_A": 2.97, "Voronoi_volume_A3": 10.0, "Bader_charge_e": 0.87}, "top_over_its_two_ends_eV": {"r²SCAN": [2.17, 2.17]}, "top_over_the_lowest_form_eV": {"r²SCAN": 2.17}}], "lowest_route_in_any_direction": {"hops_in_a_repeat": 1, "repeat_A": 2.69, "highest_hop": 1, "migration_barrier_eV": {"r²SCAN": 2.17, "PBEsol": 2.31, "RPBE": 2.04}}}], "at_the_boundary": [{"defect": "B on a site", "searched": {"PET-MAD": {"starts": 36, "forms": 20}, "r²SCAN": {"forms": 8}}, "forms": [{"form": "A", "B": {"height_A": 1.73, "neighbours_A": {"Rh": [2.05, 2.22, 2.24, 2.24, 2.25, 2.36]}, "next_atom_beyond_those_A": 2.68, "Voronoi_volume_A3": 10.6, "from_the_nearest_Rh_site_A": 0.6, "Bader_charge_e": 0.21}, "host_atoms_well_off_their_sites": 1, "over_the_lowest_form_eV": {"r²SCAN": 0.0}}]}, {"defect": "B as an interstitial", "searched": {"PET-MAD": {"starts": 136, "forms": 53, "paths": 1196}, "r²SCAN": {"forms": 30, "paths": 27, "further_tops_looked_at": 49}}, "forms": [{"form": "A", "B": {"height_A": 0.41, "neighbours_A": {"Rh": [2.07, 2.08, 2.09, 2.11, 2.16, 2.28]}, "next_atom_beyond_those_A": 2.58, "Voronoi_volume_A3": 9.4, "Bader_charge_e": 0.21}, "over_the_lowest_form_eV": {"r²SCAN": 0.0}}, {"form": "B", "B": {"height_A": 0.41, "neighbours_A": {"Rh": [2.07, 2.08, 2.08, 2.1, 2.16, 2.3]}, "next_atom_beyond_those_A": 2.58, "Voronoi_volume_A3": 9.4, "Bader_charge_e": 0.21}, "over_the_lowest_form_eV": {"r²SCAN": 0.01}}, {"form": "C", "B": {"height_A": 1.48, "neighbours_A": {"Rh": [2.07, 2.08, 2.08, 2.11, 2.16, 2.3]}, "next_atom_beyond_those_A": 2.57, "Voronoi_volume_A3": 9.4, "Bader_charge_e": 0.22}, "host_atoms_well_off_their_sites": 8, "over_the_lowest_form_eV": {"r²SCAN": 0.01}}, {"form": "D", "B": {"height_A": 1.48, "neighbours_A": {"Rh": [2.07, 2.08, 2.09, 2.11, 2.15, 2.3, 2.57]}, "next_atom_beyond_those_A": 2.87, "Voronoi_volume_A3": 9.4, "Bader_charge_e": 0.21}, "host_atoms_well_off_their_sites": 8, "over_the_lowest_form_eV": {"r²SCAN": 0.01}}, {"form": "E", "B": {"height_A": 0.42, "neighbours_A": {"Rh": [2.07, 2.08, 2.09, 2.11, 2.15, 2.3, 2.57]}, "next_atom_beyond_those_A": 2.87, "Voronoi_volume_A3": 9.4, "Bader_charge_e": 0.21}, "over_the_lowest_form_eV": {"r²SCAN": 0.02}}, {"form": "F", "B": {"height_A": 1.47, "neighbours_A": {"Rh": [2.07, 2.08, 2.08, 2.11, 2.15, 2.31, 2.56]}, "next_atom_beyond_those_A": 2.88, "Voronoi_volume_A3": 9.4, "Bader_charge_e": 0.21}, "host_atoms_well_off_their_sites": 8, "over_the_lowest_form_eV": {"r²SCAN": 0.09}}, {"form": "G", "B": {"height_A": 1.47, "neighbours_A": {"Rh": [2.07, 2.08, 2.08, 2.11, 2.15, 2.3, 2.56]}, "next_atom_beyond_those_A": 2.88, "Voronoi_volume_A3": 9.4, "Bader_charge_e": 0.21}, "host_atoms_well_off_their_sites": 8, "over_the_lowest_form_eV": {"r²SCAN": 0.09}}, {"form": "H", "B": {"height_A": 0.92, "neighbours_A": {"Rh": [2.03, 2.13, 2.14, 2.16, 2.18, 2.44, 2.57]}, "next_atom_beyond_those_A": 3.03, "Voronoi_volume_A3": 10.3, "Bader_charge_e": 0.25}, "host_atoms_well_off_their_sites": 4, "over_the_lowest_form_eV": {"r²SCAN": 0.27}}, {"form": "I", "B": {"height_A": 0.94, "neighbours_A": {"Rh": [2.03, 2.14, 2.15, 2.15, 2.16, 2.48, 2.54]}, "next_atom_beyond_those_A": 3.06, "Voronoi_volume_A3": 10.3, "Bader_charge_e": 0.25}, "host_atoms_well_off_their_sites": 4, "over_the_lowest_form_eV": {"r²SCAN": 0.28}}, {"form": "J", "B": {"height_A": 0.94, "neighbours_A": {"Rh": [2.03, 2.14, 2.15, 2.15, 2.16, 2.47, 2.54]}, "next_atom_beyond_those_A": 3.06, "Voronoi_volume_A3": 10.3, "Bader_charge_e": 0.25}, "host_atoms_well_off_their_sites": 4, "over_the_lowest_form_eV": {"r²SCAN": 0.31}}, {"form": "K", "B": {"height_A": 0.94, "neighbours_A": {"Rh": [2.03, 2.15, 2.15, 2.15, 2.16, 2.49, 2.52]}, "next_atom_beyond_those_A": 3.07, "Voronoi_volume_A3": 10.2, "Bader_charge_e": 0.25}, "host_atoms_well_off_their_sites": 4, "over_the_lowest_form_eV": {"r²SCAN": 0.32}}], "lowest_form_over_the_lowest_state_of_B_here_eV": {"r²SCAN": 0.0, "PBEsol": 0.0, "RPBE": 0.0}, "main_hops": [{"hop": 1, "between_forms": ["H", "A"], "atoms_that_move_A": [["B", 2.32], ["Rh", 1.34], ["Rh", 1.31], ["Rh", 1.23], ["Rh", 1.15]], "B_at_the_top": {"height_A": 1.03, "neighbours_A": {"Rh": [2.05, 2.07, 2.1, 2.2, 2.2]}, "next_atom_beyond_those_A": 2.7, "Voronoi_volume_A3": 10.9, "Bader_charge_e": 0.28}, "top_over_its_two_ends_eV": {"r²SCAN": [0.91, 1.18]}, "top_over_the_lowest_form_eV": {"r²SCAN": 1.18}}, {"hop": 2, "between_forms": ["B", "K"], "atoms_that_move_A": [["B", 2.29], ["Rh", 1.35], ["Rh", 1.3], ["Rh", 1.23], ["Rh", 1.17]], "B_at_the_top": {"height_A": 1.02, "neighbours_A": {"Rh": [2.05, 2.07, 2.1, 2.2, 2.2]}, "next_atom_beyond_those_A": 2.69, "Voronoi_volume_A3": 10.9, "Bader_charge_e": 0.28}, "top_over_its_two_ends_eV": {"r²SCAN": [1.21, 0.89]}, "top_over_the_lowest_form_eV": {"r²SCAN": 1.21}}, {"hop": 3, "between_forms": ["H", "C"], "atoms_that_move_A": [["Rh", 1.32], ["Rh", 1.28], ["Rh", 1.28], ["Rh", 1.24], ["B", 0.95]], "B_at_the_top": {"height_A": 1.02, "neighbours_A": {"Rh": [2.04, 2.12, 2.12, 2.17, 2.18, 2.23]}, "next_atom_beyond_those_A": 2.93, "Voronoi_volume_A3": 10.5, "Bader_charge_e": 0.22}, "top_over_its_two_ends_eV": {"r²SCAN": [1.01, 1.28]}, "top_over_the_lowest_form_eV": {"r²SCAN": 1.28}}, {"hop": 4, "between_forms": ["I", "D"], "atoms_that_move_A": [["Rh", 1.32], ["Rh", 1.29], ["Rh", 1.27], ["Rh", 1.24], ["B", 0.91]], "B_at_the_top": {"height_A": 1.03, "neighbours_A": {"Rh": [2.04, 2.12, 2.13, 2.17, 2.17, 2.2]}, "next_atom_beyond_those_A": 2.9, "Voronoi_volume_A3": 10.4, "Bader_charge_e": 0.22}, "top_over_its_two_ends_eV": {"r²SCAN": [1.02, 1.29]}, "top_over_the_lowest_form_eV": {"r²SCAN": 1.3}}, {"hop": 5, "between_forms": ["K", "E"], "atoms_that_move_A": [["Rh", 1.3], ["Rh", 1.28], ["Rh", 1.26], ["Rh", 1.25], ["B", 0.86]], "B_at_the_top": {"height_A": 0.88, "neighbours_A": {"Rh": [2.04, 2.12, 2.12, 2.17, 2.17, 2.22]}, "next_atom_beyond_those_A": 2.92, "Voronoi_volume_A3": 10.5, "Bader_charge_e": 0.22}, "top_over_its_two_ends_eV": {"r²SCAN": [1.0, 1.3]}, "top_over_the_lowest_form_eV": {"r²SCAN": 1.32}}, {"hop": 6, "between_forms": ["G", "J"], "atoms_that_move_A": [["Rh", 1.32], ["Rh", 1.28], ["Rh", 1.27], ["Rh", 1.24], ["B", 0.91]], "B_at_the_top": {"height_A": 1.02, "neighbours_A": {"Rh": [2.04, 2.13, 2.13, 2.16, 2.17, 2.2]}, "next_atom_beyond_those_A": 2.91, "Voronoi_volume_A3": 10.4, "Bader_charge_e": 0.22}, "top_over_its_two_ends_eV": {"r²SCAN": [1.26, 1.04]}, "top_over_the_lowest_form_eV": {"r²SCAN": 1.35}}, {"hop": 7, "between_forms": ["F", "K"], "atoms_that_move_A": [["Rh", 1.32], ["Rh", 1.29], ["Rh", 1.26], ["Rh", 1.24], ["B", 0.89]], "B_at_the_top": {"height_A": 1.03, "neighbours_A": {"Rh": [2.04, 2.12, 2.13, 2.16, 2.18, 2.19]}, "next_atom_beyond_those_A": 2.9, "Voronoi_volume_A3": 10.4, "Bader_charge_e": 0.22}, "top_over_its_two_ends_eV": {"r²SCAN": [1.26, 1.03]}, "top_over_the_lowest_form_eV": {"r²SCAN": 1.35}}], "lowest_route_along_[310]": {"hops_in_a_repeat": 12, "repeat_A": {"[310]": 6.01, "[-130]": 0.0}, "highest_hop": 7, "migration_barrier_eV": {"r²SCAN": 1.35, "PBEsol": 1.44, "RPBE": 1.24}}, "lowest_route_along_[-130]": {"hops_in_a_repeat": 8, "repeat_A": {"[310]": 0.0, "[-130]": 6.01}, "highest_hop": 5, "migration_barrier_eV": {"r²SCAN": 1.32, "PBEsol": 1.41, "RPBE": 1.21}}}], "result": {"in the perfect crystal": {"carried_in_r²SCAN_by": "B as an interstitial", "activation_energy_eV": {"r²SCAN": 2.17, "PBEsol": 2.31, "RPBE": 2.04}}, "along [310]": {"carried_in_r²SCAN_by": "B as an interstitial", "activation_energy_eV": {"r²SCAN": 1.35, "PBEsol": 1.44, "RPBE": 1.24}}, "along [-130]": {"carried_in_r²SCAN_by": "B as an interstitial", "activation_energy_eV": {"r²SCAN": 1.32, "PBEsol": 1.41, "RPBE": 1.21}}, "segregation_energy_eV_negative_if_bound": {"r²SCAN": -0.95, "PBEsol": -1.1, "RPBE": -0.84}, "easiest_top_over_the_lowest_state_in_the_perfect_crystal_eV": {"r²SCAN": 0.37, "PBEsol": 0.31, "RPBE": 0.37}, "easiest_direction_less_the_perfect_crystal_eV": {"r²SCAN": -0.85, "PBEsol": -0.9, "RPBE": -0.83}, "agreement": "The methods agree on the sign. In r²SCAN, PBEsol and RPBE the activation energy is lower along the boundary. They span 0.07 eV, or 8% of the largest.", "with_the_segregation_energy_counted": {"about": "That difference plus the segregation energy is the change in the activation energy of the flux of B, while it's dilute and in equilibrium with the perfect crystal. A strongly bound one soon fills its sites, and then gains less.", "easiest_direction_less_the_perfect_crystal_eV": {"r²SCAN": -1.8, "PBEsol": -2.0, "RPBE": -1.67}, "agreement": "The methods agree on the sign. In r²SCAN, PBEsol and RPBE that flux has a lower activation energy along the boundary. They span 0.33 eV, or 17% of the largest."}, "log10_rates": {"about": "The common logarithm of (kT/h) exp(−E/kT), per second, with that activation energy as E. The prefactor is assumed, and entropies and correlation are left out, so it may be off by a few powers of ten.", "at_100_C": {"easiest direction": {"r²SCAN": -4.9, "PBEsol": -6.2, "RPBE": -3.5, "spread": 2.7}, "perfect crystal": {"r²SCAN": -16.4, "PBEsol": -18.3, "RPBE": -14.7, "spread": 3.6}}, "at_400_C": {"easiest direction": {"r²SCAN": 3.3, "PBEsol": 2.6, "RPBE": 4.1, "spread": 1.5}, "perfect crystal": {"r²SCAN": -3.1, "PBEsol": -4.1, "RPBE": -2.1, "spread": 2.0}}}}, "structures": {"of": "B as an interstitial, at the boundary, relaxed in r²SCAN", "cell_A": [[6.0093, 6.0093, 0.0], [-6.0093, 6.0093, 0.0], [-1.7949, 2.9904, 29.013]], "boundary_at_z_A": 14.51, "symbols": "Rh Rh Rh Rh Rh Rh Rh Rh Rh Rh Rh Rh Rh Rh Rh Rh Rh Rh Rh Rh Rh Rh Rh Rh Rh Rh Rh Rh Rh Rh Rh Rh Rh Rh Rh Rh Rh Rh Rh Rh Rh Rh Rh Rh Rh Rh Rh Rh Rh Rh Rh Rh Rh Rh Rh Rh Rh Rh Rh Rh Rh Rh Rh Rh Rh Rh Rh Rh Rh Rh Rh Rh Rh Rh Rh Rh Rh Rh Rh Rh Rh Rh Rh Rh Rh Rh Rh Rh Rh Rh Rh Rh Rh Rh Rh Rh Rh Rh Rh Rh Rh Rh Rh Rh Rh Rh Rh Rh Rh Rh Rh Rh Rh Rh Rh Rh Rh Rh Rh Rh Rh Rh Rh Rh Rh Rh Rh Rh Rh Rh Rh Rh Rh Rh Rh Rh Rh Rh Rh Rh Rh Rh Rh Rh Rh Rh Rh Rh Rh Rh B", "lowest_form_A": [[1.2, 3.61, 0.05], [4.21, 0.6, 1.85], [1.78, 5.39, 2.1], [0.62, 1.82, 2.1], [5.42, 4.19, 2.1], [2.99, 3.03, 2.1], [1.83, 5.38, 28.81], [4.2, 4.18, 28.82], [0.62, 3.02, 28.82], [2.99, 7.82, 28.82], [1.2, 9.62, 0.05], [4.21, 6.61, 1.85], [1.78, 11.4, 2.1], [0.62, 7.83, 2.1], [5.42, 10.2, 2.1], [2.99, 9.04, 2.1], [1.83, 11.4, 28.81], [4.2, 10.19, 28.82], [0.62, 9.03, 28.82], [2.99, 13.83, 28.82], [4.81, 2.4, 3.91], [3.61, 4.83, 3.91], [2.42, 1.2, 3.91], [-0.01, 6.02, 3.91], [1.21, 3.61, 3.95], [5.41, 4.22, 5.82], [0.61, 1.81, 5.82], [3.02, 3.02, 5.82], [4.22, 6.62, 5.82], [1.81, 5.43, 5.82], [4.83, 2.42, 7.72], [0.01, 6.03, 7.72], [2.42, 1.23, 7.72], [3.61, 4.82, 7.72], [1.21, 3.63, 7.72], [4.22, 6.64, 9.6], [1.82, 5.44, 9.61], [0.62, 1.83, 9.62], [5.43, 4.24, 9.61], [3.01, 3.03, 9.62], [4.84, 2.44, 11.48], [0.04, 6.04, 11.52], [2.42, 7.23, 11.53], [3.63, 4.87, 11.49], [1.22, 3.66, 11.52], [3.04, 3.04, 13.29], [-0.61, 4.23, 13.36], [0.6, 1.86, 13.34], [4.24, 6.65, 13.36], [1.82, 5.42, 13.6], [4.89, 2.39, 15.39], [1.21, 7.13, 15.66], [3.59, 5.96, 15.66], [-0.0, 4.78, 15.69], [2.34, 3.62, 15.64], [-0.61, 6.57, 17.5], [0.56, 2.96, 17.51], [4.19, 4.16, 17.5], [3.0, 7.77, 17.49], [1.79, 5.36, 17.54], [2.39, 3.55, 19.4], [-0.02, 4.76, 19.4], [3.59, 5.97, 19.42], [-1.22, 2.36, 19.42], [1.18, 7.18, 19.41], [4.19, 4.17, 21.3], [2.99, 7.77, 21.3], [0.59, 2.98, 21.3], [1.79, 5.37, 21.3], [-0.61, 6.58, 21.3], [-1.22, 2.38, 23.19], [2.4, 3.58, 23.2], [-0.0, 4.78, 23.2], [1.19, 7.19, 23.2], [3.6, 5.98, 23.2], [-0.61, 6.59, 25.09], [3.0, 7.78, 25.09], [4.21, 4.19, 25.09], [0.59, 2.98, 25.09], [1.8, 5.4, 25.09], [2.4, 3.59, 26.96], [3.62, 6.0, 27.0], [-0.0, 4.81, 27.0], [1.19, 7.19, 27.0], [-1.2, 8.38, 27.0], [4.81, 8.41, 3.91], [3.61, 10.84, 3.91], [2.42, 7.21, 3.91], [-0.01, 12.03, 3.91], [1.21, 9.62, 3.95], [5.41, 10.23, 5.82], [0.61, 7.82, 5.82], [3.02, 9.03, 5.82], [4.21, 12.63, 5.82], [1.81, 11.44, 5.82], [4.83, 8.43, 7.71], [0.02, 12.04, 7.71], [2.42, 7.24, 7.72], [3.61, 10.83, 7.72], [1.21, 9.64, 7.72], [4.22, 12.64, 9.61], [1.82, 11.44, 9.62], [0.63, 7.84, 9.62], [5.42, 10.25, 9.62], [3.01, 9.04, 9.62], [4.82, 8.44, 11.5], [0.02, 12.05, 11.52], [2.41, 13.23, 11.5], [3.61, 10.85, 11.52], [1.23, 9.66, 11.53], [3.04, 9.02, 13.35], [-0.6, 10.24, 13.34], [0.62, 7.87, 13.36], [4.24, 12.67, 13.33], [1.8, 11.43, 13.59], [4.8, 8.39, 15.41], [1.14, 13.14, 15.66], [3.6, 11.85, 15.64], [-0.01, 10.8, 15.68], [2.34, 9.56, 15.66], [-0.64, 12.58, 17.52], [0.57, 8.96, 17.5], [4.19, 10.15, 17.51], [3.0, 13.78, 17.5], [1.78, 11.36, 17.54], [2.4, 9.57, 19.4], [-0.02, 10.77, 19.4], [3.6, 11.98, 19.4], [-1.22, 8.37, 19.4], [1.19, 13.18, 19.4], [4.19, 10.18, 21.3], [2.99, 13.78, 21.3], [0.58, 8.98, 21.3], [1.79, 11.38, 21.3], [-0.6, 12.58, 21.3], [-1.22, 8.38, 23.2], [2.4, 9.59, 23.2], [-0.0, 10.79, 23.2], [1.19, 13.2, 23.2], [3.6, 11.99, 23.2], [-0.61, 12.6, 25.09], [3.0, 13.79, 25.09], [4.21, 10.2, 25.09], [0.59, 8.99, 25.09], [1.8, 11.4, 25.09], [2.4, 9.6, 26.96], [3.62, 12.01, 27.0], [-0.0, 10.82, 27.0], [1.19, 13.2, 27.0], [-1.2, 14.39, 27.0], [2.98, 1.7, 14.92]], "top_of_the_easiest_route_A": [[1.2, 3.61, 0.05], [4.21, 0.6, 1.85], [1.78, 5.39, 2.1], [0.62, 1.82, 2.1], [5.42, 4.19, 2.1], [2.99, 3.03, 2.1], [1.83, 5.38, 28.81], [4.2, 4.18, 28.82], [0.62, 3.02, 28.82], [2.99, 7.82, 28.82], [1.2, 9.62, 0.05], [4.21, 6.61, 1.85], [1.78, 11.4, 2.1], [0.62, 7.83, 2.1], [5.42, 10.2, 2.1], [2.99, 9.04, 2.1], [1.83, 11.4, 28.81], [4.2, 10.19, 28.82], [0.62, 9.03, 28.82], [2.99, 13.83, 28.82], [4.8, 2.39, 3.91], [3.61, 4.82, 3.91], [2.42, 1.2, 3.91], [-0.01, 6.01, 3.91], [1.2, 3.6, 3.95], [5.4, 4.21, 5.81], [0.6, 1.79, 5.82], [3.01, 3.01, 5.81], [4.21, 6.61, 5.82], [1.81, 5.42, 5.82], [4.81, 2.41, 7.7], [0.0, 6.02, 7.71], [2.42, 1.21, 7.72], [3.6, 4.8, 7.71], [1.21, 3.61, 7.72], [4.19, 6.6, 9.62], [1.81, 5.42, 9.59], [0.62, 1.79, 9.6], [5.4, 4.21, 9.64], [3.03, 3.0, 9.63], [4.86, 2.38, 11.66], [0.05, 6.01, 11.45], [2.35, 7.26, 11.55], [3.54, 4.83, 11.51], [1.23, 3.6, 11.46], [2.95, 2.93, 13.35], [-0.49, 4.11, 13.32], [0.59, 1.78, 13.32], [4.18, 6.75, 13.32], [1.8, 5.41, 13.59], [4.74, 2.45, 15.52], [1.23, 7.13, 15.64], [3.61, 5.93, 15.62], [0.02, 4.79, 15.68], [2.38, 3.59, 15.68], [-0.62, 6.6, 17.49], [0.58, 2.98, 17.5], [4.2, 4.18, 17.52], [3.02, 7.78, 17.48], [1.81, 5.38, 17.53], [2.4, 3.58, 19.42], [-0.0, 4.79, 19.41], [3.61, 6.01, 19.4], [-1.2, 2.39, 19.39], [1.2, 7.2, 19.4], [4.2, 4.19, 21.3], [3.0, 7.8, 21.3], [0.6, 2.99, 21.3], [1.8, 5.39, 21.3], [-0.59, 6.6, 21.3], [-1.21, 2.39, 23.19], [2.41, 3.59, 23.19], [0.01, 4.79, 23.2], [1.2, 7.2, 23.2], [3.61, 5.99, 23.2], [-0.6, 6.6, 25.09], [3.01, 7.79, 25.09], [4.22, 4.2, 25.09], [0.6, 2.99, 25.09], [1.8, 5.4, 25.09], [2.41, 3.6, 26.96], [3.62, 6.0, 27.0], [0.0, 4.81, 27.0], [1.19, 7.2, 27.0], [-1.2, 8.39, 27.0], [4.8, 8.4, 3.91], [3.61, 10.83, 3.91], [2.42, 7.21, 3.91], [-0.02, 12.03, 3.91], [1.2, 9.62, 3.95], [5.41, 10.22, 5.82], [0.6, 7.81, 5.82], [3.02, 9.02, 5.82], [4.21, 12.62, 5.82], [1.8, 11.43, 5.82], [4.82, 8.42, 7.74], [-0.01, 12.02, 7.73], [2.41, 7.23, 7.72], [3.6, 10.82, 7.71], [1.19, 9.62, 7.72], [4.21, 12.64, 9.62], [1.81, 11.44, 9.62], [0.6, 7.82, 9.63], [5.42, 10.23, 9.59], [3.0, 9.02, 9.61], [4.83, 8.42, 11.44], [-0.02, 12.0, 11.54], [2.42, 13.2, 11.55], [3.64, 10.89, 11.48], [1.22, 9.65, 11.45], [3.15, 9.07, 13.33], [-0.99, 10.38, 13.49], [0.74, 8.68, 13.76], [5.31, 12.65, 13.8], [1.69, 11.41, 13.6], [4.83, 8.39, 15.43], [1.22, 13.2, 15.66], [3.55, 11.99, 15.59], [0.04, 10.82, 15.72], [2.38, 9.59, 15.68], [-0.6, 12.61, 17.48], [0.6, 8.98, 17.5], [4.2, 10.18, 17.48], [3.0, 13.82, 17.52], [1.83, 11.41, 17.53], [2.41, 9.59, 19.39], [-0.01, 10.8, 19.4], [3.62, 12.0, 19.4], [-1.2, 8.39, 19.41], [1.2, 13.2, 19.41], [4.2, 10.2, 21.3], [3.01, 13.8, 21.3], [0.6, 9.0, 21.3], [1.8, 11.4, 21.3], [-0.6, 12.6, 21.3], [-1.2, 8.4, 23.2], [2.4, 9.6, 23.19], [0.01, 10.8, 23.2], [1.2, 13.21, 23.2], [3.61, 12.0, 23.2], [-0.6, 12.61, 25.09], [3.01, 13.8, 25.09], [4.22, 10.2, 25.09], [0.6, 9.0, 25.09], [1.8, 11.42, 25.09], [2.41, 9.6, 26.96], [3.62, 12.01, 27.0], [0.0, 10.82, 27.0], [1.19, 13.21, 27.0], [-1.2, 14.4, 27.0], [3.71, -0.83, 13.63]]}, "notes_on_the_results": {"doubts": ["For B as an interstitial, at the boundary: in this narrow cell it can travel through its periodic image, by a closed row of displaced atoms or by leaving a part of itself behind, which is no lone defect's route. Such forms, and the hops whose proposed paths do so, were set aside. "]}, "run_times": ["search for forms and paths on the learned potential PET-MAD, 24 runs (108 to 151 atoms): 2 to 2,752 s each on 8 vCPUs (AMD EPYC, Intel Xeon).", "search for forms and paths on the learned potential PET-MAD, 2 runs (151 atoms): 3,636 to 4,385 s each on 16 vCPUs (AMD EPYC, Intel Xeon).", "force constants on the learned potential PET-MAD, from which DFT's optimiser starts, 32 runs (150 to 151 atoms): 39 to 224 s each on 8 vCPUs (AMD EPYC, Intel Xeon).", "r²SCAN relaxations of forms, paths and saddles in the DFT code, 5 runs (150 to 151 atoms): 243 to 751 s each on 16 vCPUs (AMD EPYC, AMD EPYC 9755, Intel Xeon).", "r²SCAN relaxations of forms, paths and saddles in the DFT code, 37 runs (150 to 151 atoms): 11 to 151 s each on one H100.", "r²SCAN single point, with a search for lower electronic states, in the DFT code, 22 runs (108 to 151 atoms): 33 to 78 s each on one H100.", "PBEsol stresses of the perfect crystal, for its lattice, in the DFT code (1 atoms): 6 s on 16 vCPUs (AMD EPYC).", "PBEsol single point, with a search for lower electronic states, in the DFT code, 7 runs (150 to 151 atoms): 29 to 36 s each on one H100.", "RPBE stresses of the perfect crystal, for its lattice, in the DFT code (1 atoms): 5 s on 16 vCPUs (AMD EPYC).", "RPBE single point, with a search for lower electronic states, in the DFT code, 7 runs (150 to 151 atoms): 28 to 35 s each on one H100.", "r²SCAN single point, with a search for lower electronic states, in the DFT code, 2 runs (108 to 150 atoms): 39 to 83 s each on one H200.", "PBEsol single point, with a search for lower electronic states, in the DFT code (150 atoms): 30 s on one H200.", "RPBE single point, with a search for lower electronic states, in the DFT code (150 atoms): 29 s on one H200.", "r²SCAN relaxations of forms, paths and saddles in the DFT code, 5 runs (108 to 109 atoms): 263 to 1,301 s each on 8 vCPUs (AMD EPYC, Intel Xeon).", "PBEsol single point, with a search for lower electronic states, in the DFT code, 4 runs (108 to 109 atoms): 139 to 710 s each on 8 vCPUs (AMD EPYC, Intel Xeon).", "RPBE single point, with a search for lower electronic states, in the DFT code, 4 runs (108 to 109 atoms): 259 to 417 s each on 8 vCPUs (AMD EPYC, Intel Xeon)."]}